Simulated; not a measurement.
{"formula": "Zr4SnC3", "space_group": "P6_3/mmc", "property": "Bader charges", "method": {"name": "r²SCAN, with Bader's analysis of the density", "program": "our DFT code", "known_error": "In our tests on over 100 crystals, our DFT code's and VASP's mean charges of an element differed by 0.01 e in the median, and by about 0.3 e at most, in perchlorates, where our DFT code's match a calculation with all the electrons."}, "notes": ["Sites are numbered by element in the order of the structure's list, and are given only where an element's atoms differ by 0.05 e or more.", "A Bader charge is not an oxidation state: in a salt it's usually smaller, and in an alloy it also counts how the atoms share the space.", "Our own script averages the atoms' charges, and gives any maximum of the density on a bond between two like atoms of a non-metal or metalloid to those atoms.", "Electrons between the atoms, as in an electride, count as an atom's unless the density has a maximum there.", "The values leave out spin–orbit coupling."], "values": {"mean_charges_e": {"Zr": 1.81, "Sn": -0.99, "C": -2.09}, "charges_of_unlike_sites_e": {"Zr1": 1.68, "Zr2": 1.95}, "mean_basin_volumes_Å3": {"Zr": 12.8, "Sn": 28.9, "C": 14.8}}, "structure": {"cell": {"a": 3.367, "c": 25.408}, "sites": [["Zr", "4e", 0, 0, 0.1543], ["Zr", "4f", "1/3", "2/3", 0.0513], ["Sn", "2c", "1/3", "2/3", 0.25], ["C", "2a", 0, 0, 0], ["C", "4f", "1/3", "2/3", 0.6089]], "relaxed_in": "r²SCAN", "starting_structure": "a guess, made by putting other elements into another crystal's structure, and relaxing or resizing it with learned potentials"}, "ground_state": {"method": "r²SCAN", "program": "our DFT code", "energy_above_hull_meV_per_atom": 0, "magnetic_order": "none"}, "run_times": {"this_property": ["Our DFT code, r²SCAN single point with Bader charges (16 atoms, 450 k-points): 33 s on 4 vCPUs (AMD EPYC)."]}}